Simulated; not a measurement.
{"material": "P-3m1 BaMg₂As₂(0001) on Pna2₁ CdP₂(100)", "family": "junctions of semiconductors and insulators", "design": {"substrate": "CdP2", "film": "BaMg2As2", "fit": 1}, "method": "One abrupt interface between two stoichiometric slabs in vacuum, at 0 K, with the film strained to the substrate. Indices are on the axes of each space group's standard setting. Each crystal was relaxed beforehand in r²SCAN+rVV10 in VASP. The learned potential PET-MAD ranked its faces and endings, and with D3 chose the arrangement, and but for magnetic metals and some other magnets set the film's thinning and inner displacements and each slab's far face, which DFT holds as they are. r²SCAN+rVV10 in our DFT code (PAW, 480 eV, dipole correction) relaxed up to 6 Å on each side of the interface, and the same atoms of each slab alone, for up to three pairs of endings. The values are those of the pair with the highest work of separation less the cost of its two cuts, which is the potential's less what the bare slabs gain in DFT. Band edges are those of the unstrained bulk crystals in HSE06, plus any spin–orbit shift from r²SCAN in VASP, lined up by the atoms' potentials in each slab's middle, and followed to the interface along any field there.", "check_against_measurements": {"summary": "The valence offsets were compared with published measurements on 103 pairs, whatever face was measured, and the conduction offsets on 40, many of them derived from measured gaps. They were 0.91 and 0.93 eV off (root mean square). Half of the valence offsets were within 0.38 eV, but 19 missed by over 1 eV, and the worst by 3.9 eV. Sorted afterwards, those with a face that is said to be made neutral by a partly filled plane, or with a warning of a field, did no better than predicting no change, and those with a gap of over 6 eV were about 1.2 eV off. The work and the dipole are unchecked. About a fifth of the library was added after this comparison: most of its magnets, ordered alloys and semimetals, every crystal of over 24 atoms, and those with Pr, Nd or a noble gas.", "properties": {"valence offset": {"bar": "missed, with a mean error in a change of 0.92 eV, against a bar of 0.35 and 1.76 for predicting no change", "least_change_taken_as_resolved": "0.95 eV"}, "conduction offset": {"bar": "missed, with a mean error in a change of 0.70 eV, against a bar of 0.35 and 1.42 for predicting no change", "least_change_taken_as_resolved": "0.95 eV"}}}, "warnings": ["Nothing tests how far the two crystals would react in time, or whether this interface could be grown. Other faces, endings or oxygen contents can give very different values."], "substrate": {"formula": "CdP2", "space_group": "Pna2_1", "lattice_lengths_A": [9.919, 5.402, 5.17], "face": "(100)", "cells_in_the_ending": 1, "outer_planes_before_relaxing": "Cd, P at 0.3 Å, P₂ at 1.5 Å, P at 2.7 Å", "on_the_relaxed_bare_face": "each element's outermost atom lies at a depth of 0.0 Å for P and 0.3 Å for Cd", "hse06_gap_eV": 2.12, "r2scan_rvv10_gap_without_spin_orbit_coupling_eV": 1.6, "spin_orbit_coupling_included": true, "bare_ionisation_energy_eV": 5.06, "bare_electron_affinity_eV": 2.95}, "film": {"formula": "BaMg2As2", "space_group": "P-3m1", "lattice_lengths_A": [4.468, 4.468, 7.729], "face": "(0001)", "cells_in_the_ending": 1, "outer_planes_before_relaxing": "Mg, As at 0.8 Å, Ba at 2.9 Å", "on_the_relaxed_bare_face": "each element's outermost atom lies at a depth of 0.0 Å for Mg, 0.6 Å for As and 2.8 Å for Ba", "note": "The lattice lengths are the unstrained crystal's, and the bare levels the strained film's.", "hse06_gap_eV": 1.57, "r2scan_rvv10_gap_without_spin_orbit_coupling_eV": 1.4, "spin_orbit_coupling_included": true, "bare_ionisation_energy_eV": 4.12, "bare_electron_affinity_eV": 2.54}, "fit": "5 cells of BaMg₂As₂(0001) on 3 of CdP₂(100), with [1-100] along [01-1], in 83.8 Å² and 147 atoms; the film is strained by +1.4% and −4.4% in the plane and +1.1% along its normal", "values": {"valence_offset_eV": 0.18, "conduction_offset_eV": -0.37, "work_of_separation_J_per_m2": 0.83, "shortest_distance_across_A": 2.5, "interface_dipole_eV": -0.77, "alignment": "straddling (type I), with the lower conduction edge in BaMg₂As₂ and the higher valence edge in BaMg₂As₂"}, "standard_errors": {}, "definitions": {"valence_offset_eV": "The film's valence edge less the substrate's.", "conduction_offset_eV": "The film's conduction edge less the substrate's.", "work_of_separation_J_per_m2": "The energy to part the interface into two relaxed slabs, with the film still strained.", "shortest_distance_across_A": "The shortest distance between an atom of the substrate and one of the film.", "interface_dipole_eV": "How far joining raises the film's levels against the substrate's, from where a common vacuum level puts them."}, "search": ["the learned potential PET-MAD, with D3's dispersion, relaxed 32 placings, and has a work of separation of 0.88 J/m² for this one", "CdP₂ ends, before relaxing and in one cell of its face, in Cd, P at 0.3 Å, P₂ at 1.5 Å, P at 2.7 Å", "BaMg₂As₂ ends, before relaxing and in one cell of its face, in Mg, As at 0.8 Å, Ba at 2.9 Å"], "other_endings": [], "bonding": "shortest distance across 2.50 Å (Mg–P, the film's atom first); contacts within 1.17 times their covalent radii and 0.7 Å of both atoms' shortest: Mg–P 3.6 per nm² at 2.50–2.61 Å, As–Cd 3.6 per nm² at 2.76–2.86 Å, Mg–Cd 3.6 per nm² at 2.98–3.28 Å", "structure": {"cell_A": [[5.17, 5.402, 0.0], [-10.34, 5.402, 0.0], [0.0, 0.0, 56.0]], "symbols": "Cd P P P P Cd Cd P P P P Cd Cd P P P P Cd Cd P P P P Cd Cd P P P P Cd Cd P P P P Cd Cd P P P P Cd Cd P P P P Cd Cd P P P P Cd Cd P P P P Cd Cd P P P P Cd Cd P P P P Cd Mg As Ba As Mg Mg As Ba As Mg Mg As Ba As Mg Mg As Ba As Mg Mg As Ba As Mg Mg As Ba As Mg Mg As Ba As Mg Mg As Ba As Mg Mg As Ba As Mg Mg As Ba As Mg Mg As Ba As Mg Mg As Ba As Mg Mg As Ba As Mg Mg As Ba As Mg Mg As Ba As Mg", "substrate_atoms": 72, "positions_from_the_learned_potential_A": [[-2.38, 6.05, 7.68], [-0.65, 7.9, 7.39], [-6.93, 3.84, 8.69], [-4.46, 6.9, 8.84], [-3.38, 8.42, 9.94], [-5.16, 10.25, 10.28], [-2.58, 7.56, 12.18], [-0.79, 5.72, 12.51], [-6.98, 4.18, 13.64], [-4.4, 6.63, 13.76], [-8.55, 5.08, 14.88], [-5.17, 8.64, 15.22], [-2.58, 5.94, 17.14], [-0.79, 7.79, 17.47], [-6.98, 3.93, 18.6], [-4.4, 6.88, 18.72], [-3.38, 8.42, 19.84], [-5.17, 10.26, 20.18], [-2.58, 7.55, 22.02], [-0.83, 5.73, 22.32], [-7.0, 4.17, 23.4], [-4.42, 6.6, 23.51], [-8.36, 5.06, 24.85], [-4.85, 8.48, 25.19], [-7.55, 6.05, 7.68], [-5.82, 7.9, 7.39], [3.41, 3.84, 8.69], [0.71, 1.5, 8.84], [1.79, 3.02, 9.94], [0.01, 4.85, 10.28], [-7.75, 7.56, 12.18], [-5.96, 5.72, 12.51], [3.36, 4.18, 13.64], [0.77, 1.23, 13.76], [1.79, 5.08, 14.88], [0.0, 3.24, 15.22], [-7.75, 5.94, 17.14], [-5.96, 7.79, 17.47], [3.36, 3.93, 18.6], [0.77, 1.48, 18.72], [1.79, 3.02, 19.84], [0.0, 4.86, 20.18], [-7.89, 7.68, 22.25], [-6.09, 5.79, 22.31], [3.39, 4.14, 23.81], [0.74, 1.22, 23.98], [1.78, 5.27, 24.84], [-0.14, 3.58, 25.2], [2.79, 6.05, 7.68], [-0.65, 2.5, 7.39], [-1.76, 3.84, 8.69], [0.71, 6.9, 8.84], [-3.38, 3.02, 9.94], [-5.16, 4.85, 10.28], [-2.58, 2.16, 12.18], [4.38, 5.72, 12.51], [-1.81, 4.18, 13.64], [0.77, 6.63, 13.76], [-3.38, 5.08, 14.88], [-5.17, 3.24, 15.22], [2.59, 5.94, 17.14], [-0.79, 2.38, 17.47], [-1.81, 3.93, 18.6], [0.77, 6.88, 18.72], [-3.38, 3.02, 19.84], [-5.17, 4.86, 20.18], [-2.48, 2.03, 22.01], [4.46, 5.62, 22.6], [-1.82, 4.14, 23.37], [0.78, 6.63, 23.53], [-3.37, 5.09, 24.58], [-5.18, 3.23, 24.99], [-8.28, 6.31, 48.61], [-0.36, 1.67, 48.0], [1.36, 3.47, 45.78], [-8.29, 6.37, 43.65], [-0.36, 1.72, 42.84], [-8.29, 6.35, 40.94], [-0.36, 1.69, 40.13], [1.36, 3.49, 37.98], [-8.29, 6.37, 35.83], [-0.36, 1.72, 35.02], [-8.29, 6.35, 33.12], [-0.36, 1.69, 32.32], [1.31, 3.54, 30.26], [-8.32, 6.46, 28.33], [-0.32, 1.51, 27.35], [-5.18, 3.07, 48.61], [-2.43, 9.23, 48.0], [-5.88, 5.63, 45.78], [-5.19, 3.13, 43.65], [-2.43, 9.29, 42.84], [-5.18, 3.1, 40.94], [-2.43, 9.26, 40.13], [-5.87, 5.66, 37.98], [-5.19, 3.13, 35.83], [-2.43, 9.29, 35.02], [-5.18, 3.1, 33.12], [-2.43, 9.26, 32.32], [-5.84, 5.69, 30.17], [-5.21, 3.16, 27.73], [-7.68, 4.18, 27.21], [-4.15, 7.4, 48.61], [-6.56, 8.15, 48.0], [-4.84, 9.95, 45.78], [-4.15, 7.45, 43.65], [-6.56, 8.21, 42.84], [-4.15, 7.43, 40.94], [-6.56, 8.18, 40.13], [-4.84, 9.98, 37.98], [-4.15, 7.45, 35.83], [-6.56, 8.21, 35.02], [-4.15, 7.43, 33.12], [-6.56, 8.18, 32.32], [-4.83, 9.98, 30.28], [-4.22, 7.58, 27.79], [-6.76, 8.29, 27.5], [3.09, 5.23, 48.61], [0.68, 5.99, 48.0], [-2.77, 2.39, 45.78], [3.09, 5.29, 43.65], [0.67, 6.05, 42.84], [3.09, 5.27, 40.94], [0.67, 6.02, 40.13], [-2.77, 2.41, 37.98], [3.09, 5.29, 35.83], [0.67, 6.05, 35.02], [3.09, 5.27, 33.12], [0.67, 6.02, 32.32], [-2.77, 2.46, 30.15], [3.11, 5.31, 28.31], [0.88, 6.01, 27.18], [-1.05, 4.15, 48.61], [-3.46, 4.91, 48.0], [-1.74, 6.71, 45.78], [-1.05, 4.21, 43.65], [-3.46, 4.97, 42.84], [-1.05, 4.19, 40.94], [-3.46, 4.94, 40.13], [-1.74, 6.74, 37.98], [-1.05, 4.21, 35.83], [-3.46, 4.97, 35.02], [-1.05, 4.19, 33.12], [-3.46, 4.94, 32.32], [-1.74, 6.78, 30.08], [-0.98, 4.14, 27.78], [-3.39, 5.08, 27.09]], "relaxed_positions_A": [[-2.38, 6.05, 7.68], [-0.65, 7.9, 7.39], [-6.93, 3.84, 8.69], [-4.46, 6.9, 8.84], [-3.38, 8.42, 9.94], [-5.16, 10.25, 10.28], [-2.58, 7.56, 12.18], [-0.79, 5.72, 12.51], [-6.98, 4.18, 13.64], [-4.4, 6.63, 13.76], [-8.55, 5.08, 14.88], [-5.17, 8.64, 15.22], [-2.58, 5.94, 17.14], [-0.79, 7.79, 17.47], [-6.98, 3.93, 18.6], [-4.4, 6.88, 18.72], [-3.38, 8.42, 19.84], [-5.17, 10.26, 20.18], [-2.59, 7.55, 22.04], [-0.82, 5.73, 22.34], [-7.01, 4.17, 23.45], [-4.44, 6.62, 23.54], [-8.35, 5.12, 24.89], [-4.85, 8.52, 25.2], [-7.55, 6.05, 7.68], [-5.82, 7.9, 7.39], [3.41, 3.84, 8.69], [0.71, 1.5, 8.84], [1.79, 3.02, 9.94], [0.01, 4.85, 10.28], [-7.75, 7.56, 12.18], [-5.96, 5.72, 12.51], [3.36, 4.18, 13.64], [0.77, 1.23, 13.76], [1.79, 5.08, 14.88], [0.0, 3.24, 15.22], [-7.75, 5.94, 17.14], [-5.96, 7.79, 17.47], [3.36, 3.93, 18.6], [0.77, 1.48, 18.72], [1.79, 3.02, 19.84], [0.0, 4.86, 20.18], [-7.88, 7.65, 22.24], [-6.08, 5.77, 22.33], [3.38, 4.14, 23.81], [0.72, 1.24, 23.96], [1.79, 5.28, 24.86], [-0.14, 3.57, 25.21], [2.79, 6.05, 7.68], [-0.65, 2.5, 7.39], [-1.76, 3.84, 8.69], [0.71, 6.9, 8.84], [-3.38, 3.02, 9.94], [-5.16, 4.85, 10.28], [-2.58, 2.16, 12.18], [4.38, 5.72, 12.51], [-1.81, 4.18, 13.64], [0.77, 6.63, 13.76], [-3.38, 5.08, 14.88], [-5.17, 3.24, 15.22], [2.59, 5.94, 17.14], [-0.79, 2.38, 17.47], [-1.81, 3.93, 18.6], [0.77, 6.88, 18.72], [-3.38, 3.02, 19.84], [-5.17, 4.86, 20.18], [-2.5, 2.03, 22.03], [4.45, 5.62, 22.61], [-1.84, 4.14, 23.4], [0.75, 6.65, 23.57], [-3.37, 5.11, 24.62], [-5.17, 3.25, 25.03], [-8.29, 6.32, 48.62], [-0.37, 1.67, 48.01], [1.35, 3.47, 45.8], [-8.3, 6.37, 43.66], [-0.37, 1.72, 42.85], [-8.3, 6.35, 40.95], [-0.37, 1.7, 40.15], [1.35, 3.49, 38.0], [-8.3, 6.37, 35.85], [-0.37, 1.72, 35.04], [-8.3, 6.35, 33.14], [-0.37, 1.7, 32.33], [1.3, 3.54, 30.26], [-8.33, 6.47, 28.35], [-0.32, 1.52, 27.36], [-5.19, 3.07, 48.62], [-2.44, 9.23, 48.01], [-5.89, 5.63, 45.8], [-5.2, 3.13, 43.66], [-2.44, 9.29, 42.85], [-5.2, 3.11, 40.95], [-2.44, 9.26, 40.15], [-5.89, 5.66, 38.0], [-5.2, 3.13, 35.85], [-2.44, 9.29, 35.04], [-5.2, 3.11, 33.14], [-2.44, 9.26, 32.33], [-5.85, 5.7, 30.17], [-5.21, 3.18, 27.79], [-7.68, 4.18, 27.23], [-4.16, 7.4, 48.62], [-6.57, 8.15, 48.01], [-4.85, 9.95, 45.8], [-4.16, 7.46, 43.66], [-6.58, 8.21, 42.85], [-4.16, 7.43, 40.95], [-6.58, 8.18, 40.15], [-4.85, 9.98, 38.0], [-4.16, 7.46, 35.85], [-6.58, 8.21, 35.04], [-4.16, 7.43, 33.14], [-6.58, 8.18, 32.33], [-4.84, 9.98, 30.27], [-4.23, 7.6, 27.83], [-6.77, 8.3, 27.48], [3.08, 5.23, 48.62], [0.66, 5.99, 48.01], [-2.78, 2.39, 45.8], [3.08, 5.29, 43.66], [0.66, 6.05, 42.85], [3.08, 5.27, 40.95], [0.66, 6.02, 40.15], [-2.78, 2.41, 38.0], [3.08, 5.29, 35.85], [0.66, 6.05, 35.04], [3.08, 5.27, 33.14], [0.66, 6.02, 32.33], [-2.78, 2.46, 30.15], [3.09, 5.32, 28.33], [0.87, 6.03, 27.18], [-1.06, 4.15, 48.62], [-3.47, 4.91, 48.01], [-1.75, 6.71, 45.8], [-1.06, 4.21, 43.66], [-3.47, 4.97, 42.85], [-1.06, 4.19, 40.95], [-3.47, 4.94, 40.15], [-1.75, 6.74, 38.0], [-1.06, 4.21, 35.85], [-3.47, 4.97, 35.04], [-1.06, 4.19, 33.14], [-3.47, 4.94, 32.33], [-1.74, 6.78, 30.08], [-0.98, 4.16, 27.81], [-3.39, 5.1, 27.11]], "largest_force_eV_per_A": 0.051}, "run_times": ["structure search with the learned potential PET-MAD and D3 (147 atoms): 308 s on 16 vCPUs (AMD EPYC).", "r²SCAN+rVV10 potentials and edges of a bulk crystal in our DFT code, 2 runs (5 to 12 atoms): 4 to 7 s each on 16 vCPUs (AMD EPYC).", "HSE06 band edges of a bulk crystal in our DFT code, 2 runs (5 to 12 atoms): 6 to 13 s each on 16 vCPUs (AMD EPYC).", "r²SCAN+rVV10 relaxation of a slab in our DFT code, 3 runs (72 to 147 atoms): 36 to 274 s each on 16 vCPUs (AMD EPYC, Intel Xeon).", "r²SCAN+rVV10 single point of a slab in our DFT code, 3 runs (72 to 147 atoms): 47 to 202 s each on 16 vCPUs (AMD EPYC, Intel Xeon)."]}